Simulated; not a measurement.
{"material": "R-3m RbDyS₂(10-11) on P4₂/mnm SnO₂(100)", "family": "junctions of semiconductors and insulators", "design": {"substrate": "SnO2", "film": "RbDyS2", "fit": 1}, "method": "One abrupt interface between two stoichiometric slabs in vacuum, at 0 K, with the film strained to the substrate. Indices are on the axes of each space group's standard setting. Each crystal was relaxed beforehand in r²SCAN+rVV10 in VASP. The learned potential PET-MAD ranked its faces and endings, and with D3 chose the arrangement, and but for magnetic metals and some other magnets set the film's thinning and inner displacements and each slab's far face, which DFT holds as they are. r²SCAN+rVV10 in our DFT code (PAW, 480 eV, dipole correction) relaxed up to 6 Å on each side of the interface, and the same atoms of each slab alone, for up to three pairs of endings. The values are those of the pair with the highest work of separation less the cost of its two cuts, which is the potential's less what the bare slabs gain in DFT. Band edges are those of the unstrained bulk crystals in HSE06, plus any spin–orbit shift from r²SCAN in VASP, lined up by the atoms' potentials in each slab's middle, and followed to the interface along any field there.", "check_against_measurements": {"summary": "The valence offsets were compared with published measurements on 103 pairs, whatever face was measured, and the conduction offsets on 40, many of them derived from measured gaps. They were 0.91 and 0.93 eV off (root mean square). Half of the valence offsets were within 0.38 eV, but 19 missed by over 1 eV, and the worst by 3.9 eV. Sorted afterwards, those with a face that is said to be made neutral by a partly filled plane, or with a warning of a field, did no better than predicting no change, and those with a gap of over 6 eV were about 1.2 eV off. The work and the dipole are unchecked. About a fifth of the library was added after this comparison: most of its magnets, ordered alloys and semimetals, every crystal of over 24 atoms, and those with Pr, Nd or a noble gas.", "properties": {"valence offset": {"bar": "missed, with a mean error in a change of 0.92 eV, against a bar of 0.35 and 1.76 for predicting no change", "least_change_taken_as_resolved": "0.95 eV"}, "conduction offset": {"bar": "missed, with a mean error in a change of 0.70 eV, against a bar of 0.35 and 1.42 for predicting no change", "least_change_taken_as_resolved": "0.95 eV"}}}, "known_limit": "Where our DFT code holds a lanthanide's 4f shell in the core, it uses pslibrary's PAW files with an added f projector. That projector was set by agreement with VASP, so a repeat in VASP isn't wholly independent.", "warnings": ["The 4f electrons of Dy are held in the core, as for a trivalent atom, by pslibrary's PAW files with an added f projector that was set by agreement with VASP.", "Nothing tests how far the two crystals would react in time, or whether this interface could be grown. Other faces, endings or oxygen contents can give very different values."], "caution": "Some of these results are doubtful; see the notes after them.", "substrate": {"formula": "SnO2", "space_group": "P4_2/mnm", "lattice_lengths_A": [4.752, 4.752, 3.205], "face": "(100)", "cells_in_the_ending": 1, "outer_planes_before_relaxing": "O, Sn at 0.9 Å, O at 1.8 Å, O at 2.4 Å", "on_the_relaxed_bare_face": "each element's outermost atom lies at a depth of 0.0 Å for O and 1.0 Å for Sn", "hse06_gap_eV": 2.85, "r2scan_rvv10_gap_without_spin_orbit_coupling_eV": 1.75, "spin_orbit_coupling_included": true, "bare_ionisation_energy_eV": 9.28, "bare_electron_affinity_eV": 6.43}, "film": {"formula": "RbDyS2", "space_group": "R-3m", "lattice_lengths_A": [4.041, 4.041, 22.827], "face": "(10-11)", "cells_in_the_ending": 2, "outer_planes_before_relaxing": "Rb, S₂ at 0.8 Å, Dy₂ at 1.7 Å, S₂ at 2.7 Å", "on_the_relaxed_bare_face": "each element's outermost atom lies at a depth of 0.0 Å for Rb, 1.0 Å for S and 2.2 Å for Dy", "note": "The lattice lengths are the unstrained crystal's, and the bare levels the strained film's.", "hse06_gap_eV": 3.14, "r2scan_rvv10_gap_without_spin_orbit_coupling_eV": 2.6, "spin_orbit_coupling_included": true, "bare_ionisation_energy_eV": 4.74, "bare_electron_affinity_eV": 1.6}, "fit": "2 cells of RbDyS₂(10-11) on 4 of SnO₂(100), with [01-1-1] along [01-2], in 60.9 Å² and 144 atoms; the film is strained by +1.1% and −3.1% in the plane and +0.5% along its normal", "values": {"valence_offset_eV": 2.38, "conduction_offset_eV": 2.67, "work_of_separation_J_per_m2": 0.66, "shortest_distance_across_A": 2.32, "interface_dipole_eV": -2.16, "alignment": "staggered (type II), with the lower conduction edge in SnO₂ and the higher valence edge in RbDyS₂"}, "standard_errors": {"valence_offset_eV": 0.2, "conduction_offset_eV": 0.2, "interface_dipole_eV": 0.2}, "definitions": {"valence_offset_eV": "The film's valence edge less the substrate's.", "conduction_offset_eV": "The film's conduction edge less the substrate's.", "work_of_separation_J_per_m2": "The energy to part the interface into two relaxed slabs, with the film still strained.", "shortest_distance_across_A": "The shortest distance between an atom of the substrate and one of the film.", "interface_dipole_eV": "How far joining raises the film's levels against the substrate's, from where a common vacuum level puts them.", "standard_errors": "Rough allowances for tied endings, a field in a slab, charge in r²SCAN's bands or a semimetal's gap on the k-mesh. They aren't statistical, and leave out the method's own error."}, "search": ["the learned potential PET-MAD, with D3's dispersion, relaxed 32 placings, and has a work of separation of 0.68 J/m² for this one", "SnO₂ ends, before relaxing and in one cell of its face, in O, Sn at 0.9 Å, O at 1.8 Å, O at 2.4 Å", "RbDyS₂(10-11) is made neutral by a partly filled outer plane, and ends, before relaxing and in 2 cells of its face, in Rb, S₂ at 0.8 Å, Dy₂ at 1.7 Å, S₂ at 2.7 Å", "the potential has no spin, and was given Y in place of Dy"], "other_endings": [], "bonding": "shortest distance across 2.32 Å (Dy–O, the film's atom first); contacts within 1.17 times their covalent radii and 0.7 Å of both atoms' shortest: Dy–O 4.9 per nm² at 2.32–2.88 Å, S–Sn 3.3 per nm² at 2.55 Å, Rb–O 6.6 per nm² at 2.61–3.23 Å, Rb–Sn 1.6 per nm² at 3.20 Å", "structure": {"cell_A": [[6.41, 4.752, 0.0], [-6.41, 4.752, 0.0], [0.0, 0.0, 53.76]], "symbols": "O Sn O O Sn O O Sn O O Sn O O Sn O O Sn O O Sn O O Sn O O Sn O O Sn O O Sn O O Sn O O Sn O O Sn O O Sn O O Sn O O Sn O O Sn O O Sn O O Sn O O Sn O O Sn O O Sn O O Sn O O Sn O O Sn O O Sn O O Sn O O Sn O O Sn O O Sn O O Sn O Rb S S Dy Dy S S Rb Rb S S Dy Dy S S Rb Rb S S Dy Dy S S Rb Rb S S Dy Dy S S Rb Rb S S Dy Dy S S Rb Rb S S Dy Dy S S Rb", "substrate_atoms": 96, "positions_from_the_learned_potential_A": [[-3.21, 6.48, 6.75], [-1.6, 7.07, 7.79], [3.2, 3.43, 8.64], [-1.6, 5.72, 9.3], [-3.21, 4.76, 10.19], [4.81, 3.82, 11.09], [-3.2, 6.2, 11.65], [-1.6, 7.13, 12.56], [3.2, 3.3, 13.48], [-1.6, 5.68, 14.01], [-3.2, 4.75, 14.93], [4.81, 3.83, 15.86], [-3.2, 6.2, 16.39], [-1.6, 7.13, 17.31], [3.2, 3.3, 18.23], [-1.6, 5.68, 18.76], [-3.2, 4.75, 19.69], [4.8, 3.88, 20.64], [-3.27, 6.23, 21.16], [-1.68, 7.19, 22.03], [3.15, 3.36, 23.09], [-1.77, 5.72, 23.4], [-3.24, 4.47, 24.46], [4.56, 3.7, 25.44], [-0.0, 1.73, 6.75], [1.6, 2.32, 7.79], [0.0, 3.43, 8.64], [-4.81, 5.72, 9.3], [-0.0, 0.01, 10.19], [1.6, 3.82, 11.09], [0.0, 1.45, 11.65], [1.6, 2.38, 12.56], [-0.0, 3.3, 13.48], [-4.81, 5.68, 14.01], [0.0, 0.0, 14.93], [1.6, 3.83, 15.86], [-0.0, 1.45, 16.39], [1.6, 2.38, 17.31], [-0.0, 3.3, 18.23], [-4.81, 5.68, 18.76], [0.0, 0.0, 19.69], [1.59, 3.84, 20.67], [0.07, 1.42, 21.23], [1.61, 2.39, 22.18], [-0.01, 3.27, 23.14], [-4.82, 5.69, 23.89], [-0.0, 9.13, 24.65], [1.3, 5.02, 25.66], [-0.0, 6.48, 6.75], [1.6, 7.07, 7.79], [0.0, 8.18, 8.64], [1.6, 5.72, 9.3], [-0.0, 4.76, 10.19], [-4.81, 3.82, 11.09], [0.0, 6.2, 11.65], [1.6, 7.13, 12.56], [0.0, 8.05, 13.48], [1.6, 5.68, 14.01], [0.0, 4.75, 14.93], [-4.81, 3.83, 15.86], [0.0, 6.2, 16.39], [1.6, 7.13, 17.31], [0.0, 8.05, 18.23], [1.6, 5.68, 18.76], [0.0, 4.75, 19.69], [-4.81, 3.85, 20.62], [-0.05, 6.23, 21.12], [1.6, 7.12, 21.96], [-0.03, 7.95, 23.0], [1.63, 5.6, 23.27], [-0.1, 5.01, 24.2], [1.7, 7.97, 25.09], [3.2, 6.48, 6.75], [-1.6, 2.32, 7.79], [-3.2, 3.43, 8.64], [4.81, 5.72, 9.3], [3.2, 4.76, 10.19], [-1.6, 3.82, 11.09], [3.2, 6.2, 11.65], [-1.6, 2.38, 12.56], [-3.2, 3.3, 13.48], [4.81, 5.68, 14.01], [3.2, 4.75, 14.93], [-1.6, 3.83, 15.86], [3.2, 6.2, 16.39], [-1.6, 2.38, 17.31], [-3.2, 3.3, 18.23], [4.81, 5.68, 18.76], [3.2, 4.75, 19.69], [-1.59, 3.82, 20.64], [3.25, 6.21, 21.1], [-1.55, 2.31, 22.05], [-3.15, 3.23, 22.9], [4.94, 5.65, 23.62], [3.2, 5.0, 24.53], [-1.55, 4.36, 25.51], [5.52, 4.85, 47.01], [-1.14, 3.08, 45.97], [-4.37, 5.52, 46.0], [-1.97, 5.35, 44.89], [1.26, 3.04, 44.86], [3.97, 3.25, 44.18], [0.69, 5.61, 44.11], [3.83, 6.34, 43.44], [0.72, 8.69, 43.42], [-2.54, 4.68, 42.39], [0.68, 2.29, 42.39], [3.31, 2.48, 41.55], [0.09, 4.85, 41.54], [2.67, 4.97, 40.6], [-0.54, 7.34, 40.6], [-3.77, 3.28, 39.8], [-0.57, 0.9, 39.8], [-3.8, 6.34, 39.0], [-0.59, 3.97, 39.0], [2.0, 4.08, 38.06], [-1.2, 6.46, 38.06], [1.4, 6.56, 37.12], [4.6, 4.19, 37.12], [-5.04, 4.88, 36.33], [-1.84, 2.5, 36.33], [1.34, 3.19, 35.53], [-1.86, 5.57, 35.53], [0.73, 5.68, 34.59], [3.94, 3.3, 34.59], [0.12, 8.16, 33.65], [3.33, 5.79, 33.65], [0.1, 1.72, 32.85], [-3.11, 4.1, 32.85], [0.07, 4.79, 32.05], [-3.13, 7.16, 32.05], [-0.52, 7.28, 31.03], [2.64, 4.93, 31.07], [5.22, 5.03, 30.22], [2.03, 7.39, 30.08], [-1.27, 3.33, 29.15], [-4.28, 5.76, 29.47], [-1.18, 6.4, 28.52], [1.91, 4.08, 28.64], [4.43, 4.05, 27.71], [1.34, 6.64, 27.33], [3.85, 6.45, 26.56], [-5.85, 4.59, 27.15], [0.46, 2.61, 26.19]], "relaxed_positions_A": [[-3.21, 6.48, 6.75], [-1.6, 7.07, 7.79], [3.2, 3.43, 8.64], [-1.6, 5.72, 9.3], [-3.21, 4.76, 10.19], [4.81, 3.82, 11.09], [-3.2, 6.2, 11.65], [-1.6, 7.13, 12.56], [3.2, 3.3, 13.48], [-1.6, 5.68, 14.01], [-3.2, 4.75, 14.93], [4.81, 3.83, 15.86], [-3.2, 6.2, 16.39], [-1.6, 7.13, 17.31], [3.2, 3.3, 18.23], [-1.6, 5.68, 18.76], [-3.2, 4.75, 19.69], [4.8, 3.86, 20.6], [-3.27, 6.22, 21.15], [-1.68, 7.2, 22.03], [3.15, 3.38, 23.07], [-1.75, 5.74, 23.4], [-3.24, 4.48, 24.43], [4.56, 3.69, 25.42], [-0.0, 1.73, 6.75], [1.6, 2.32, 7.79], [0.0, 3.43, 8.64], [-4.81, 5.72, 9.3], [-0.0, 0.01, 10.19], [1.6, 3.82, 11.09], [0.0, 1.45, 11.65], [1.6, 2.38, 12.56], [0.0, 3.3, 13.48], [-4.81, 5.68, 14.01], [0.0, 0.0, 14.93], [1.6, 3.83, 15.86], [0.0, 1.45, 16.39], [1.6, 2.38, 17.31], [0.0, 3.3, 18.23], [-4.81, 5.68, 18.76], [0.0, 0.0, 19.69], [1.59, 3.83, 20.64], [0.07, 1.42, 21.2], [1.61, 2.39, 22.18], [-0.01, 3.28, 23.11], [-4.81, 5.72, 23.86], [-0.01, 9.12, 24.64], [1.3, 4.97, 25.65], [-0.0, 6.48, 6.75], [1.6, 7.07, 7.79], [0.0, 8.18, 8.64], [1.6, 5.72, 9.3], [-0.0, 4.76, 10.19], [-4.81, 3.82, 11.09], [0.0, 6.2, 11.65], [1.6, 7.13, 12.56], [0.0, 8.05, 13.48], [1.6, 5.68, 14.01], [0.0, 4.75, 14.93], [-4.81, 3.83, 15.86], [0.0, 6.2, 16.39], [1.6, 7.13, 17.31], [0.0, 8.05, 18.23], [1.6, 5.68, 18.76], [0.0, 4.75, 19.69], [-4.81, 3.84, 20.59], [-0.05, 6.24, 21.1], [1.6, 7.13, 21.98], [-0.04, 8.01, 22.94], [1.63, 5.6, 23.27], [-0.1, 4.99, 24.21], [1.69, 7.97, 24.96], [3.2, 6.48, 6.75], [-1.6, 2.32, 7.79], [-3.2, 3.43, 8.64], [4.81, 5.72, 9.3], [3.2, 4.76, 10.19], [-1.6, 3.82, 11.09], [3.2, 6.2, 11.65], [-1.6, 2.38, 12.56], [-3.2, 3.3, 13.48], [4.81, 5.68, 14.01], [3.2, 4.75, 14.93], [-1.6, 3.83, 15.86], [3.2, 6.2, 16.39], [-1.6, 2.38, 17.31], [-3.2, 3.3, 18.23], [4.81, 5.68, 18.76], [3.2, 4.75, 19.69], [-1.58, 3.81, 20.61], [3.24, 6.21, 21.09], [-1.55, 2.3, 22.05], [-3.14, 3.28, 22.83], [4.92, 5.67, 23.62], [3.2, 4.99, 24.55], [-1.57, 4.33, 25.48], [5.52, 4.82, 46.97], [-1.14, 3.05, 45.94], [-4.37, 5.49, 45.96], [-1.97, 5.32, 44.85], [1.26, 3.01, 44.82], [3.97, 3.22, 44.15], [0.69, 5.57, 44.08], [3.84, 6.31, 43.4], [0.72, 8.66, 43.39], [-2.54, 4.64, 42.36], [0.69, 2.26, 42.35], [3.31, 2.45, 41.51], [0.09, 4.81, 41.5], [2.67, 4.93, 40.57], [-0.54, 7.31, 40.57], [-3.77, 3.25, 39.77], [-0.56, 0.87, 39.77], [-3.8, 6.31, 38.97], [-0.59, 3.93, 38.97], [2.0, 4.05, 38.03], [-1.2, 6.42, 38.03], [1.4, 6.53, 37.09], [4.6, 4.16, 37.09], [-5.04, 4.84, 36.29], [-1.84, 2.47, 36.29], [1.34, 3.16, 35.49], [-1.86, 5.53, 35.49], [0.73, 5.64, 34.55], [3.94, 3.27, 34.55], [0.13, 8.13, 33.61], [3.33, 5.75, 33.61], [0.1, 1.69, 32.81], [-3.11, 4.06, 32.81], [0.07, 4.75, 32.01], [-3.13, 7.13, 32.01], [-0.54, 7.24, 31.06], [2.64, 4.89, 31.09], [5.22, 4.99, 30.17], [2.02, 7.33, 30.04], [-1.29, 3.3, 29.18], [-4.31, 5.71, 29.48], [-1.21, 6.35, 28.49], [1.91, 4.03, 28.62], [4.44, 4.02, 27.71], [1.32, 6.52, 27.42], [3.83, 6.43, 26.55], [-5.82, 4.51, 27.11], [0.45, 2.57, 26.23]], "largest_force_eV_per_A": 0.037}, "notes_on_the_results": {"warnings": ["RbDyS₂'s bare levels, and so the dipole, are those of its partly filled plane, and may be far from a real surface's. So may the line-up, where the crystals hardly bond.", "In r²SCAN's narrower gaps the two crystals' bands overlap, so charge that passes between them may make the offsets too small.", "The joined cell has rearranged, moving an atom of O in SnO₂ by 1.2 Å, and another search could end elsewhere."]}, "run_times": ["structure search with the learned potential PET-MAD and D3 (144 atoms): 560 s on 16 vCPUs (AMD EPYC).", "r²SCAN+rVV10 potentials and edges of a bulk crystal in our DFT code, 2 runs (4 to 6 atoms): 4 to 6 s each on 16 vCPUs (AMD EPYC, Intel Xeon).", "HSE06 band edges of a bulk crystal in our DFT code (6 atoms): 5 s on 16 vCPUs (AMD EPYC).", "HSE06 band edges of a bulk crystal in our DFT code (4 atoms): 16 s on 16 vCPUs (AMD EPYC).", "r²SCAN+rVV10 relaxation of a slab in our DFT code, 3 runs (48 to 144 atoms): 41 to 430 s each on 16 vCPUs (AMD EPYC).", "r²SCAN+rVV10 single point of a slab in our DFT code, 3 runs (48 to 144 atoms): 51 to 262 s each on 16 vCPUs (AMD EPYC)."]}